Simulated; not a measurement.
{"series": "Wet etching by HF₂⁻, with 3 further water molecules: Si(SiH₃)–SiH₃, with OH or F on the centre", "what_changes": "the number of F groups on the centre", "about": "These values are gathered from the members' own records, and the series may have further members that aren't given here. A pair of members is compared in the methods that have both. The methods disagree on it if two put it in opposite orders, each by more than any stated margin, and it's otherwise too close to tell if one is within that margin. Signs are counted likewise. A percentage is null where the mean size is within the margin. Agreement between methods doesn't show that they're right.", "quantities": [{"quantity": "the free-energy barrier at 25 °C, in kJ/mol, as the largest rise from the separate reactants, their complex or an intermediate", "methods_and_checks": ["Each cluster is a free molecule, whose name gives the bond that breaks after a dash, or as atoms 1 and 2 of its SMILES, and one step's rate isn't a film's etch rate. The functionals' values are def2-TZVPD single points by PySCF 2.15.1, in SMD water unless another continuum is named, on B3LYP-D4's structures, which a learned potential proposed, and with B3LYP-D4's vibrations. Any CCSD(T) is Psi4 1.11's DLPNO, with MP2's correction to the basis limit and ωB97M-V's solvation. The separate reactants are the cluster alone, and the etchant with its waters, each at 1 mol/L but for water, which is pure. Every method's barrier is along the path whose top is the lowest found by ωB97M-V, though it may start from a minimum beside that path, and every method's highest free energy is on that same path, which needn't be the lowest by the other methods. These calculations missed their check against measurements. ωB97M-V's barriers are 13 kJ/mol (17%) off on average for molecules in water, and order 49 of 53 clearly different pairs rightly, but its differences are about as far off as the measured ones are large. Against films' etch rates it's 27 kJ/mol (30%) off for Si, Ge and their compounds, and 44 (54%) too low for metals' oxides. It orders only 24 of 35 clear pairs of films rightly, and wrongly makes nitride faster than silica in dilute HF, and Ge slower than Si in H₂O₂."], "members": [{"member": "Si(SiH₃)(OH)₂–SiH₃", "note": "Associative.", "ωB97M-V": 56.5, "PBE0-D3(BJ)": 58.7, "r²SCAN-D4": 50.3, "LC-ωPBE-D3(BJ)": 80.8, "CCSD(T)": 69.4, "ωB97M-V in C-PCM": 48.9}, {"member": "Si(SiH₃)(OH)F–SiH₃", "note": "Associative.", "ωB97M-V": 61.3, "PBE0-D3(BJ)": 61.8, "r²SCAN-D4": 54.4, "LC-ωPBE-D3(BJ)": 84.7, "CCSD(T)": 74.4, "ωB97M-V in C-PCM": 55.3}, {"member": "Si(SiH₃)F₂–SiH₃", "note": "Associative. Its record lists a doubt.", "ωB97M-V": 63.3, "PBE0-D3(BJ)": 74.6, "r²SCAN-D4": 61.3, "LC-ωPBE-D3(BJ)": 94.0, "CCSD(T)": 85.3, "ωB97M-V in C-PCM": 70.3}], "agreement": {"margin": 4.0, "all methods": {"on_each_member's_sign": {"agree": 3, "disagree": 0}, "on_each_pair's_order": {"agree": 1, "disagree": 0, "too_close_to_tell": 2}}, "PBE0-D3(BJ) against ωB97M-V": {"on_each_member's_sign": {"agree": 3, "disagree": 0}, "on_each_pair's_order": {"agree": 1, "disagree": 0, "too_close_to_tell": 2}, "mean_difference": 4.67, "mean_absolute_difference_as_percent_of_the_mean_size": 7.7, "mean_absolute_difference_in_changes_between_members_as_percent_of_their_mean_size": 158.8}, "r²SCAN-D4 against ωB97M-V": {"on_each_member's_sign": {"agree": 3, "disagree": 0}, "on_each_pair's_order": {"agree": 2, "disagree": 0, "too_close_to_tell": 1}, "mean_difference": -5.03, "mean_absolute_difference_as_percent_of_the_mean_size": 8.3, "mean_absolute_difference_in_changes_between_members_as_percent_of_their_mean_size": 72.1}, "LC-ωPBE-D3(BJ) against ωB97M-V": {"on_each_member's_sign": {"agree": 3, "disagree": 0}, "on_each_pair's_order": {"agree": 1, "disagree": 0, "too_close_to_tell": 2}, "mean_difference": 26.1, "mean_absolute_difference_as_percent_of_the_mean_size": 43.3, "mean_absolute_difference_in_changes_between_members_as_percent_of_their_mean_size": 107.4}, "CCSD(T) against ωB97M-V": {"on_each_member's_sign": {"agree": 3, "disagree": 0}, "on_each_pair's_order": {"agree": 2, "disagree": 0, "too_close_to_tell": 1}, "mean_difference": 16.0, "mean_absolute_difference_as_percent_of_the_mean_size": 26.5, "mean_absolute_difference_in_changes_between_members_as_percent_of_their_mean_size": 133.8}, "ωB97M-V in C-PCM against ωB97M-V": {"on_each_member's_sign": {"agree": 3, "disagree": 0}, "on_each_pair's_order": {"agree": 2, "disagree": 0, "too_close_to_tell": 1}, "mean_difference": -2.2, "mean_absolute_difference_as_percent_of_the_mean_size": 11.4, "mean_absolute_difference_in_changes_between_members_as_percent_of_their_mean_size": 214.7}}}, {"quantity": "the path's highest free energy above the separate reactants at 25 °C, in kJ/mol", "methods_and_checks": ["Each cluster is a free molecule, whose name gives the bond that breaks after a dash, or as atoms 1 and 2 of its SMILES, and one step's rate isn't a film's etch rate. The functionals' values are def2-TZVPD single points by PySCF 2.15.1, in SMD water unless another continuum is named, on B3LYP-D4's structures, which a learned potential proposed, and with B3LYP-D4's vibrations. Any CCSD(T) is Psi4 1.11's DLPNO, with MP2's correction to the basis limit and ωB97M-V's solvation. The separate reactants are the cluster alone, and the etchant with its waters, each at 1 mol/L but for water, which is pure. Every method's barrier is along the path whose top is the lowest found by ωB97M-V, though it may start from a minimum beside that path, and every method's highest free energy is on that same path, which needn't be the lowest by the other methods. These calculations missed their check against measurements. ωB97M-V's barriers are 13 kJ/mol (17%) off on average for molecules in water, and order 49 of 53 clearly different pairs rightly, but its differences are about as far off as the measured ones are large. Against films' etch rates it's 27 kJ/mol (30%) off for Si, Ge and their compounds, and 44 (54%) too low for metals' oxides. It orders only 24 of 35 clear pairs of films rightly, and wrongly makes nitride faster than silica in dilute HF, and Ge slower than Si in H₂O₂."], "members": [{"member": "Si(SiH₃)(OH)₂–SiH₃", "ωB97M-V": 56.5, "PBE0-D3(BJ)": 58.7, "r²SCAN-D4": 50.3, "LC-ωPBE-D3(BJ)": 80.8, "CCSD(T)": 69.4, "ωB97M-V in C-PCM": 48.9}, {"member": "Si(SiH₃)(OH)F–SiH₃", "ωB97M-V": 61.3, "PBE0-D3(BJ)": 61.8, "r²SCAN-D4": 54.4, "LC-ωPBE-D3(BJ)": 84.7, "CCSD(T)": 74.4, "ωB97M-V in C-PCM": 55.3}, {"member": "Si(SiH₃)F₂–SiH₃", "ωB97M-V": 63.3, "PBE0-D3(BJ)": 74.6, "r²SCAN-D4": 61.3, "LC-ωPBE-D3(BJ)": 94.0, "CCSD(T)": 85.3, "ωB97M-V in C-PCM": 70.3}], "agreement": {"margin": 4.0, "all methods": {"on_each_member's_sign": {"agree": 3, "disagree": 0}, "on_each_pair's_order": {"agree": 1, "disagree": 0, "too_close_to_tell": 2}}, "PBE0-D3(BJ) against ωB97M-V": {"on_each_member's_sign": {"agree": 3, "disagree": 0}, "on_each_pair's_order": {"agree": 1, "disagree": 0, "too_close_to_tell": 2}, "mean_difference": 4.67, "mean_absolute_difference_as_percent_of_the_mean_size": 7.7, "mean_absolute_difference_in_changes_between_members_as_percent_of_their_mean_size": 158.8}, "r²SCAN-D4 against ωB97M-V": {"on_each_member's_sign": {"agree": 3, "disagree": 0}, "on_each_pair's_order": {"agree": 2, "disagree": 0, "too_close_to_tell": 1}, "mean_difference": -5.03, "mean_absolute_difference_as_percent_of_the_mean_size": 8.3, "mean_absolute_difference_in_changes_between_members_as_percent_of_their_mean_size": 72.1}, "LC-ωPBE-D3(BJ) against ωB97M-V": {"on_each_member's_sign": {"agree": 3, "disagree": 0}, "on_each_pair's_order": {"agree": 1, "disagree": 0, "too_close_to_tell": 2}, "mean_difference": 26.1, "mean_absolute_difference_as_percent_of_the_mean_size": 43.3, "mean_absolute_difference_in_changes_between_members_as_percent_of_their_mean_size": 107.4}, "CCSD(T) against ωB97M-V": {"on_each_member's_sign": {"agree": 3, "disagree": 0}, "on_each_pair's_order": {"agree": 2, "disagree": 0, "too_close_to_tell": 1}, "mean_difference": 16.0, "mean_absolute_difference_as_percent_of_the_mean_size": 26.5, "mean_absolute_difference_in_changes_between_members_as_percent_of_their_mean_size": 133.8}, "ωB97M-V in C-PCM against ωB97M-V": {"on_each_member's_sign": {"agree": 3, "disagree": 0}, "on_each_pair's_order": {"agree": 2, "disagree": 0, "too_close_to_tell": 1}, "mean_difference": -2.2, "mean_absolute_difference_as_percent_of_the_mean_size": 11.4, "mean_absolute_difference_in_changes_between_members_as_percent_of_their_mean_size": 214.7}}}]}